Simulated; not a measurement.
{"material": "Fd-3m C(110) on F-43m BeSe(110)", "family": "junctions of semiconductors and insulators", "design": {"substrate": "BeSe", "film": "C", "fit": 1}, "method": "One abrupt interface between two stoichiometric slabs in vacuum, at 0 K, with the film strained to the substrate. Indices are on the axes of each space group's standard setting. Each crystal was relaxed beforehand in r²SCAN+rVV10 in VASP. The learned potential PET-MAD ranked its faces and endings, and with D3 chose the arrangement, and but for magnetic metals and some other magnets set the film's thinning and inner displacements and each slab's far face, which DFT holds as they are. r²SCAN+rVV10 in our DFT code (PAW, 480 eV, dipole correction) relaxed up to 6 Å on each side of the interface, and the same atoms of each slab alone, for up to three pairs of endings. The values are those of the pair with the highest work of separation less the cost of its two cuts, which is the potential's less what the bare slabs gain in DFT. A bare slab of diamond, Si, Ge or SiC is then run again, as a single point, from alternating spins on its atoms that lack a fourth neighbour. If that lowers it by over 0.02 J/m², the joined cell is run from the same start. A cell that spin lowers by over 0.005 J/m², and leaves with a force of over 0.3 eV/Å, is relaxed again with it, and each cell's lowest state counts. That is done for the first pair of endings, and for any other that trails it by less than the first's bare slabs gain plus 0.15 J/m², and their ranking then counts each joined cell's gain too. Band edges are those of the unstrained bulk crystals in HSE06, plus any spin–orbit shift, lined up by the atoms' potentials in each slab's middle, and followed to the interface along any field there. The spin–orbit shifts of BeSe are from r²SCAN in VASP.", "check_against_measurements": {"summary": "The valence offsets were compared with published measurements on 103 pairs, whatever face was measured, and the conduction offsets on 40, many of them derived from measured gaps. They were 0.91 and 0.93 eV off (root mean square). Half of the valence offsets were within 0.38 eV, but 19 missed by over 1 eV, and the worst by 3.9 eV. Sorted afterwards, those with a face that is said to be made neutral by a partly filled plane, or with a warning of a field, did no better than predicting no change, and those with a gap of over 6 eV were about 1.2 eV off. The work and the dipole are unchecked. About a fifth of the library was added after this comparison: most of its magnets, ordered alloys and semimetals, every crystal of over 24 atoms, and those with Pr, Nd or a noble gas.", "properties": {"valence offset": {"bar": "missed, with a mean error in a change of 0.92 eV, against a bar of 0.35 and 1.76 for predicting no change", "least_change_taken_as_resolved": "0.95 eV"}, "conduction offset": {"bar": "missed, with a mean error in a change of 0.70 eV, against a bar of 0.35 and 1.42 for predicting no change", "least_change_taken_as_resolved": "0.95 eV"}}}, "known_limit": "Our DFT code often warns that a k-mesh, which is shifted off Γ, lacks the crystal's symmetry. For 107 bulk crystals with that warning, the HSE06 gaps were within 0.1 eV of VASP's. Its effect on the slabs is untested.", "warnings": ["Nothing tests how far the two crystals would react in time, or whether this interface could be grown. Other faces, endings or oxygen contents can give very different values."], "caution": "Some of these results are doubtful; see the notes after them.", "substrate": {"formula": "BeSe", "space_group": "F-43m", "lattice_lengths_A": [5.156, 5.156, 5.156], "face": "(110)", "cells_in_the_ending": 1, "outer_planes_before_relaxing": "BeSe, BeSe at 1.8 Å", "on_the_relaxed_bare_face": "each element's outermost atom lies at a depth of 0.0 Å for Se and 0.6 Å for Be", "hse06_gap_eV": 3.34, "r2scan_rvv10_gap_without_spin_orbit_coupling_eV": 3.06, "spin_orbit_coupling_included": true, "bare_ionisation_energy_eV": 6.41, "bare_electron_affinity_eV": 3.07}, "film": {"formula": "C", "space_group": "Fd-3m", "lattice_lengths_A": [3.559, 3.559, 3.559], "face": "(110)", "cells_in_the_ending": 1, "outer_planes_before_relaxing": "C₂, C₂ at 1.3 Å, C₂ at 2.5 Å", "note": "The lattice lengths are the unstrained crystal's, and the bare levels the strained film's.", "hse06_gap_eV": 5.3, "r2scan_rvv10_gap_without_spin_orbit_coupling_eV": 4.34, "spin_orbit_coupling_included": false, "bare_ionisation_energy_eV": 6.88, "bare_electron_affinity_eV": 1.58}, "fit": "2 cells of C(110) on 1 of BeSe(110), with [001] along [1-10], in 18.8 Å² and 68 atoms; the film is strained by +2.4% and +2.4% in the plane and −0.3% along its normal", "values": {"valence_offset_eV": 0.34, "conduction_offset_eV": 2.31, "work_of_separation_J_per_m2": 1.09, "shortest_distance_across_A": 1.76, "interface_dipole_eV": 0.81, "alignment": "staggered (type II), with the lower conduction edge in BeSe and the higher valence edge in C"}, "standard_errors": {}, "definitions": {"valence_offset_eV": "The film's valence edge less the substrate's.", "conduction_offset_eV": "The film's conduction edge less the substrate's.", "work_of_separation_J_per_m2": "The energy to part the interface into two relaxed slabs, with the film still strained.", "shortest_distance_across_A": "The shortest distance between an atom of the substrate and one of the film.", "interface_dipole_eV": "How far joining raises the film's levels against the substrate's, from where a common vacuum level puts them."}, "search": ["the learned potential PET-MAD, with D3's dispersion, relaxed 32 placings, and has a work of separation of 1.33 J/m² for this one", "BeSe ends, before relaxing and in one cell of its face, in BeSe, BeSe at 1.8 Å", "C ends, before relaxing and in one cell of its face, in C₂, C₂ at 1.3 Å, C₂ at 2.5 Å", "the far face of C, away from the interface, is capped with hydrogen, which the count of atoms includes"], "other_endings": [], "bonding": "shortest distance across 1.76 Å (C–Be, the film's atom first); contacts within 1.17 times their covalent radii and 0.7 Å of both atoms' shortest: C–Be 5.3 per nm² at 1.76 Å, C–Se 5.3 per nm² at 2.04 Å", "structure": {"cell_A": [[3.645, 0.0, 0.0], [0.0, 5.156, 0.0], [0.0, 0.0, 44.8]], "symbols": "Be Se Be Se Be Se Be Se Be Se Be Se Be Se Be Se Be Se Be Se C C C C C C C C C C C C C C C C C C C C C C H H C C C C C C C C C C C C C C C C C C C C C C H H", "substrate_atoms": 20, "positions_from_the_learned_potential_A": [[1.82, 2.21, 7.18], [0.0, 1.21, 6.63], [0.0, 0.01, 8.51], [1.82, 3.87, 8.57], [1.82, 2.57, 10.4], [0.0, 1.28, 10.38], [0.0, 0.0, 12.2], [1.82, 3.87, 12.2], [1.82, 2.58, 14.02], [0.0, 1.29, 14.02], [0.0, 0.0, 15.85], [1.82, 3.87, 15.85], [1.82, 2.58, 17.67], [0.0, 1.29, 17.67], [0.0, 0.0, 19.47], [1.82, 3.88, 19.49], [1.8, 2.5, 21.22], [3.63, 1.3, 21.27], [0.01, 0.01, 23.04], [1.89, 3.95, 22.9], [1.25, 3.89, 37.25], [0.39, 2.61, 37.25], [3.09, 2.61, 36.03], [2.19, 3.9, 36.03], [1.27, 3.9, 34.78], [0.36, 2.61, 34.78], [3.1, 2.61, 33.53], [2.18, 3.9, 33.53], [1.27, 3.9, 32.27], [0.36, 2.61, 32.27], [3.1, 2.61, 31.02], [2.18, 3.9, 31.02], [1.27, 3.9, 29.76], [0.36, 2.61, 29.76], [3.1, 2.61, 28.51], [2.18, 3.9, 28.51], [1.27, 3.9, 27.25], [0.36, 2.61, 27.26], [3.07, 2.61, 25.98], [2.21, 3.9, 25.98], [1.23, 3.88, 24.8], [0.47, 2.57, 24.9], [1.84, 3.89, 38.17], [3.44, 2.61, 38.17], [1.25, 1.32, 37.25], [0.39, 0.03, 37.25], [3.09, 0.03, 36.03], [2.19, 1.32, 36.03], [1.27, 1.32, 34.78], [0.36, 0.03, 34.78], [3.1, 0.03, 33.53], [2.18, 1.32, 33.53], [1.27, 1.32, 32.27], [0.36, 0.03, 32.27], [3.1, 0.03, 31.02], [2.18, 1.32, 31.02], [1.27, 1.32, 29.76], [0.36, 0.03, 29.76], [3.1, 0.03, 28.51], [2.18, 1.32, 28.51], [1.27, 1.32, 27.26], [0.36, 0.03, 27.25], [3.09, 0.03, 25.99], [2.23, 1.32, 25.98], [1.14, 1.34, 24.94], [0.38, 0.05, 24.77], [1.84, 1.31, 38.17], [3.44, 0.03, 38.17]], "relaxed_positions_A": [[1.82, 2.21, 7.18], [0.0, 1.21, 6.63], [0.0, 0.01, 8.51], [1.82, 3.87, 8.57], [1.82, 2.57, 10.4], [0.0, 1.28, 10.38], [0.0, 0.0, 12.2], [1.82, 3.87, 12.2], [1.82, 2.58, 14.02], [0.0, 1.29, 14.02], [0.0, 0.0, 15.85], [1.82, 3.87, 15.85], [1.82, 2.58, 17.67], [0.0, 1.29, 17.67], [-0.01, -0.01, 19.49], [1.82, 3.87, 19.49], [1.8, 2.5, 21.26], [3.63, 1.3, 21.28], [-0.01, 0.02, 23.09], [1.89, 3.95, 22.92], [1.25, 3.91, 37.29], [0.39, 2.62, 37.29], [3.09, 2.62, 36.07], [2.19, 3.91, 36.07], [1.27, 3.91, 34.82], [0.36, 2.62, 34.82], [3.09, 2.62, 33.57], [2.18, 3.91, 33.57], [1.27, 3.91, 32.32], [0.36, 2.62, 32.31], [3.09, 2.62, 31.06], [2.18, 3.91, 31.06], [1.27, 3.91, 29.81], [0.36, 2.62, 29.81], [3.09, 2.62, 28.55], [2.18, 3.91, 28.55], [1.27, 3.91, 27.29], [0.36, 2.62, 27.3], [3.07, 2.62, 26.03], [2.2, 3.92, 26.02], [1.21, 3.9, 24.85], [0.45, 2.6, 24.93], [1.84, 3.91, 38.21], [3.44, 2.63, 38.21], [1.25, 1.33, 37.29], [0.39, 0.05, 37.29], [3.09, 0.05, 36.07], [2.19, 1.34, 36.07], [1.27, 1.34, 34.82], [0.36, 0.05, 34.82], [3.09, 0.05, 33.57], [2.18, 1.34, 33.57], [1.27, 1.34, 32.32], [0.36, 0.05, 32.31], [3.09, 0.05, 31.06], [2.18, 1.34, 31.06], [1.27, 1.34, 29.81], [0.36, 0.05, 29.81], [3.09, 0.05, 28.55], [2.18, 1.34, 28.55], [1.27, 1.33, 27.3], [0.35, 0.05, 27.29], [3.09, 0.05, 26.03], [2.21, 1.34, 26.03], [1.17, 1.35, 24.93], [0.38, 0.07, 24.81], [1.84, 1.33, 38.21], [3.44, 0.05, 38.21]], "largest_force_eV_per_A": 0.026}, "spins_of_the_dangling_bonds": ["from a start with alternating spins, and in our DFT code's spheres, the 4 atoms with dangling bonds on C's joining face keep 0.25 µB, of both signs, when it's bare, and 0.00 to 0.25 µB, of both signs, in the joined cell", "spin on the dangling bonds of its joining face lowers C's bare slab by 0.23 J/m², once it's relaxed again", "starting the dangling bonds with spin lowers the joined cell by 0.12 J/m², once it's relaxed again"], "notes_on_the_results": {"warnings": ["Alone, the slab of C has states deep in its gap, as a face that isn't fully reconstructed does. Its bare levels, the dipole and the work may therefore be far from a real surface's, and so may the line-up where the crystals hardly bond.", "The dangling bonds' spins were started only in the collinear ways that the method names, on structures that were found without them. r²SCAN often favours magnetism too much, and the real face may have none."]}, "run_times": ["structure search with the learned potential PET-MAD and D3 (68 atoms): 194 s on 16 vCPUs (AMD EPYC).", "r²SCAN+rVV10 potentials and edges of a bulk crystal in our DFT code, 2 runs (2 atoms): 5 to 7 s each on 16 vCPUs (AMD EPYC, Intel Xeon).", "HSE06 band edges of a bulk crystal in our DFT code, 2 runs (2 atoms): 4 to 9 s each on 16 vCPUs (AMD EPYC).", "r²SCAN+rVV10 relaxation of a slab in our DFT code, 3 runs (20 to 68 atoms): 32 to 169 s each on 16 vCPUs (AMD EPYC, Intel Xeon).", "r²SCAN+rVV10 single point of a slab in our DFT code, 3 runs (20 to 68 atoms): 8 to 26 s each on 16 vCPUs (AMD EPYC, Intel Xeon).", "r²SCAN+rVV10 single point of a slab, from further starts of its spins, in our DFT code, 4 runs (48 to 68 atoms): 32 to 111 s each on 16 vCPUs (AMD EPYC, Intel Xeon).", "r²SCAN+rVV10 relaxation of a slab, from further starts of its spins, in our DFT code, 2 runs (48 to 68 atoms): 142 to 420 s each on 16 vCPUs (Intel Xeon).", "HSE06 band edges of BeSe, at listed points and over the zone, in our DFT code (2 atoms): 7 s on 16 vCPUs (AMD EPYC).", "HSE06 band edges of C, at listed points and over the zone, in our DFT code (2 atoms): 6 s on 16 vCPUs (AMD EPYC)."]}